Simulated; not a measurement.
{"title": "Native point defects in Ni3Si", "crystal": {"formula": "Ni3Si", "structure": "L12", "space group": "Pm-3m (221)", "r²SCAN conventional cell's edges in Å, and its angles": [3.464, 3.464, 3.464, 90.0, 90.0, 90.0]}, "method": "Plane-wave PAW DFT in our DFT code, in a periodic cell of 128 sites, at the perfect crystal's lattice at 0 K, with no spin–orbit coupling or zero-point energy. The learned potential PET-MAD proposed the starting structures, and gives none of the values. Structures and vibrations are r²SCAN's, without spin, with 0.25 eV of Gaussian smearing and k-points about 0.26 Å⁻¹ apart. Energies are single points on an interpolated mesh that is three times as fine, extrapolated from 0.15 eV of smearing to none, each with a search for lower electronic and magnetic states at 0.32 Å⁻¹. PBEsol and RPBE take those structures, scaled to their own volumes of the crystal. The smooth cutoff's middle is 480 eV in r²SCAN and 360 eV in the others. Each energy is corrected to zero pressure, by r²SCAN's stress and bulk modulus. The vibrations of 1 higher form were run separately, in 8 minutes on an H100, and aren't among its listed runs.", "lab_check": "This method missed its lab check. The main method differed from the measured values of 12 energies of vacancies' formation and migration by 12% on average; 5 elements' activation energies of self-diffusion by 3% on average; 5 elements' diffusion coefficients at high temperatures by a factor of 6.9 on average (all too low); 7 tracers' activation energies in compounds by 27% on average (5 too high); and 4 tracers' diffusion coefficients in compounds by a factor of 110 on average (all too low). Those are in Al, Co, Cu, Mo, MoSi2, Ni2Si, Ni3Al, NiAl, TiAl and W, and we found no firm value for Ru, Rh or Ir. Only the compounds' tracers were outside our limits. Compounds were taken as exactly stoichiometric, though a slight excess of one element can move their energies by more than these misses.", "our_tests": "In r²SCAN, in five or six crystals of high symmetry, cells of over twice the size moved 24 single defects' formation energies by 2% on average (0.13 eV at most), and 10 vacancies' barriers by 2% (0.08 eV). One of those cells' 9 searches for an interstitial missed its lowest form, by 0.2 eV. Denser k-points moved such energies by under 1% on average, and prefactors by up to threefold. A second search, on another potential, repeated 20 of 20 defects' barriers, and VASP's single points differed on 13 by under 1% on average (0.04 eV at most). A search can still miss a lower form or route. ", "about": "Defects are dilute and in equilibrium, which a real film may be far from at 400 °C or less. All methods take their entropies from r²SCAN's classical harmonic vibrations, with any under 1.0 THz raised to that, and with an even thermal expansion to first order. Electrons' and spins' entropies are left out. A compound's formation energies are effective ones: the slope of the Arrhenius plot of a defect's number at 300 °C, at a fixed composition, which is about zero for the defect that holds an excess. An excess of either element is held in solution, though a real crystal may shed it as another phase. Lengths are in Å, volumes in Å³, charges in e and moments in μB. Bader charges are rough, and are left out where the program found their basins unstable.", "search": "Each unlike site's vacancy or antisite was shaken, and an extra atom was tried in the holes and as dumbbells. DFT relaxed the lowest few of each. A compound's vacancy may fall lower by taking in an atom of the other element, which isn't sought here.", "supercell": [[6.9283, 6.9283, 6.9283], [6.9283, -6.9283, -6.9283], [-6.9283, 6.9283, -6.9283]], "perfect crystal, in r²SCAN": {"Si": {"mean Bader charge": 0.48, "mean Bader volume": 10.6}, "Ni": {"mean Bader charge": -0.16, "mean Bader volume": 10.3}}, "sets of far-apart defects that keep the composition, eV": {"the vacancies of one formula unit": {"r²SCAN": 6.44, "PBEsol": 7.04, "RPBE": 5.93}, "one antisite of each kind": {"r²SCAN": 1.99, "PBEsol": 2.37, "RPBE": 2.06}, "Ni's vacancy and interstitial": {"r²SCAN": 5.07, "PBEsol": 5.16, "RPBE": 4.39}, "Si's vacancy and interstitial": {"r²SCAN": 6.34, "PBEsol": 6.73, "RPBE": 5.65}}, "defects": [{"defect": "Ni vacancy", "stoichiometric": {"effective formation energy, eV": {"r²SCAN": 1.47, "PBEsol": 1.58, "RPBE": 1.33}, "log10 of its share of the sites at 400 °C": {"r²SCAN": -10.5, "PBEsol": -11.3, "RPBE": -9.4}}, "0.2 at.% more Ni": {"effective formation energy, eV": {"r²SCAN": 1.72, "PBEsol": 1.88, "RPBE": 1.59}, "log10 of its share of the sites at 400 °C": {"r²SCAN": -11.5, "PBEsol": -12.8, "RPBE": -10.6}}, "0.2 at.% more Si": {"effective formation energy, eV": {"r²SCAN": 1.22, "PBEsol": 1.29, "RPBE": 1.07}, "log10 of its share of the sites at 400 °C": {"r²SCAN": -9.4, "PBEsol": -9.9, "RPBE": -8.3}}, "r²SCAN relaxation volume": -3.3, "in r²SCAN": {"parts": [{"part": "Ni vacancy", "neighbours": {"Ni": "8 at 2.40", "Si": "4 at 2.44"}, "neighbours in the perfect cell": {"Ni": "8 at 2.45", "Si": "4 at 2.45"}, "neighbours' mean Bader charges": {"Ni": -0.16, "Si": 0.48}}]}, "structure": {"elements, in order": "Si32Ni95", "positions": [[-3.4641, 3.4688, -6.9237], [-3.4641, 3.4689, -3.4688], [-3.4641, 6.9234, -3.469], [0.0126, -0.0066, -10.3991], [0.0, 0.0003, -6.9286], [0.0, 0.0003, -3.4638], [0.0128, -0.0067, 0.0067], [-0.0127, 3.4708, -6.9216], [-0.0127, 3.4709, -3.4709], [0.0, 3.4638, -0.0003], [-0.0127, 6.9216, -3.4709], [0.0, 6.9286, -0.0003], [0.0127, 10.3991, 0.0067], [3.4641, -3.4652, -6.9288], [3.4641, -3.4652, -3.4636], [3.4641, 0.0012, -6.9288], [3.4641, 0.0012, -3.4636], [3.4642, -0.0047, 0.0049], [3.4641, 3.466, -6.9265], [3.4641, 3.466, -3.466], [3.4641, 3.4636, -0.0011], [3.4641, 3.4636, 3.4652], [3.4641, 6.9265, -3.466], [3.4641, 6.9288, -0.0012], [3.4642, 6.9289, 3.4652], [6.9283, -3.4644, -3.4639], [6.9283, 0.0004, -3.4638], [6.9156, -0.0066, 0.0066], [6.941, 3.4708, -3.4709], [6.9283, 3.4639, -0.0003], [6.9283, 3.4638, 3.4644], [10.3924, -0.0018, 0.0018], [-1.7867, 5.1963, -6.9095], [-1.787, 3.4832, -5.1962], [3.4641, -1.732, -8.6586], [-1.7866, 5.1963, -3.4831], [-1.732, 3.4656, -1.7359], [3.4641, 1.7316, -8.6608], [-1.7321, 8.6566, -3.4655], [-1.732, 6.9269, -1.7358], [0.0, 1.7321, -8.6604], [1.7321, 1.7282, -10.3938], [1.7321, -0.0014, -8.6641], [-0.005, 1.734, -5.1962], [1.7294, 1.7333, -6.9273], [1.7348, 0.0012, -5.1963], [0.0, 1.7321, -1.732], [1.7295, 1.7332, -3.4651], [1.7322, -0.0014, -1.7282], [6.9331, -5.1979, -5.1962], [1.7321, 1.7284, 0.0014], [-5.1415, 6.9093, -5.1962], [-0.0355, 5.1962, -5.1963], [1.7226, 5.1962, -6.9244], [1.7227, 3.468, -5.1962], [-0.0049, 5.1962, -1.7337], [1.7225, 5.1963, -3.468], [1.7295, 3.4651, -1.7333], [6.9283, -1.7321, -5.1963], [1.7349, 5.1962, -0.0012], [1.7311, 3.4648, 1.7321], [0.0, 8.6604, -1.7321], [1.7295, 8.6592, -3.4651], [1.7295, 6.9273, -1.7332], [6.9331, 1.7339, -5.1962], [1.7321, 8.6642, 0.0014], [1.7309, 6.9276, 1.7321], [6.9637, 5.1962, -5.1962], [-5.1413, 5.1962, -6.9093], [1.787, 10.4114, 1.7321], [3.4641, -1.732, -5.1962], [5.1972, -1.732, -6.9277], [5.1934, -3.4653, -5.1962], [3.4641, -1.732, -1.7339], [5.1973, -1.732, -3.4648], [-1.7321, 3.4656, -8.6566], [3.4641, 1.7388, -5.1962], [5.1988, 1.7332, -6.9273], [5.1934, 0.0012, -5.1962], [3.4641, 1.7317, -1.7316], [5.1988, 1.7333, -3.4651], [5.1961, -0.0013, -1.7284], [3.4641, 1.7338, 1.7321], [5.1962, 1.7283, 0.0014], [-1.7866, 6.9094, -5.1962], [3.4641, 5.1963, -5.1962], [5.2057, 5.1962, -6.9244], [5.2055, 3.4681, -5.1962], [3.4641, 5.1962, -1.7389], [5.2057, 5.1962, -3.468], [5.1988, 3.4651, -1.7333], [3.4641, 5.1963, 1.7321], [5.1934, 5.1962, -0.0012], [5.1972, 3.4648, 1.732], [10.3924, -1.732, -1.7253], [5.1934, 5.1962, 3.4653], [-1.7295, 10.3934, -1.7309], [3.4641, 8.6608, -1.7317], [-1.7295, 1.7309, -10.3934], [5.1987, 6.9273, -1.7332], [3.4641, 8.6584, 1.7321], [-1.7321, 1.7359, -6.9269], [5.1973, 6.9276, 1.7321], [10.3924, 1.7325, -1.7325], [-1.732, 1.7359, -3.4655], [5.1988, 6.9273, 5.1973], [6.9234, -1.732, -1.7304], [8.6631, -1.732, -3.463], [1.7295, 3.4651, -8.6593], [6.9283, 1.7321, -1.7321], [8.6604, 1.7359, -3.4655], [8.6577, -0.0009, -1.7309], [6.9234, 1.7304, 1.732], [8.6577, 1.731, 0.0009], [1.7226, 6.9244, -5.1963], [6.9331, 5.1962, -1.7337], [1.7867, -1.732, -10.4113], [8.6604, 3.4656, -1.7359], [6.9282, 5.1962, 1.7321], [1.731, -1.7321, -6.9276], [8.6631, 3.463, 1.7321], [6.9332, 5.1962, 5.1979], [1.731, -1.732, -3.4648], [1.7321, 10.3939, -1.7283], [10.3924, 1.7254, 1.732], [5.1988, -5.1973, -6.9273], [5.2056, 6.9244, -5.1962]]}}, {"defect": "Si vacancy", "stoichiometric": {"effective formation energy, eV": {"r²SCAN": 2.03, "PBEsol": 2.29, "RPBE": 1.94}, "log10 of its share of the sites at 400 °C": {"r²SCAN": -15.1, "PBEsol": -17.0, "RPBE": -14.4}}, "0.2 at.% more Ni": {"effective formation energy, eV": {"r²SCAN": 1.29, "PBEsol": 1.4, "RPBE": 1.16}, "log10 of its share of the sites at 400 °C": {"r²SCAN": -11.8, "PBEsol": -12.7, "RPBE": -10.9}}, "0.2 at.% more Si": {"effective formation energy, eV": {"r²SCAN": 2.78, "PBEsol": 3.18, "RPBE": 2.71}, "log10 of its share of the sites at 400 °C": {"r²SCAN": -18.3, "PBEsol": -21.3, "RPBE": -17.8}}, "r²SCAN relaxation volume": -2.5, "in r²SCAN": {"parts": [{"part": "Si vacancy", "neighbours": {"Ni": "12 at 2.45"}, "neighbours in the perfect cell": {"Ni": "12 at 2.45"}, "neighbours' mean Bader charges": {"Ni": -0.13}}]}, "structure": {"elements, in order": "Si31Ni96", "positions": [[-3.4641, 3.4642, -3.5175], [-3.464, 6.9147, -3.4777], [0.0, 0.0, -10.3924], [-0.0135, 0.0136, -6.9282], [0.0, 0.0, -3.4641], [0.0135, -0.0135, 0.0], [-0.0532, 3.4641, -6.9283], [-0.0135, 3.4642, -3.4777], [0.0, 3.4641, 0.0], [0.0, 6.9283, -3.4641], [0.0135, 6.9418, 0.0], [0.0531, 10.3924, -0.0001], [3.4642, -3.4641, -6.9282], [3.4642, -3.4641, -3.4109], [3.4642, 0.0, -6.9283], [3.4642, -0.0135, -3.4506], [3.4641, -0.0531, -0.0001], [3.4642, 3.4642, -6.9282], [3.4642, 3.4642, -3.4641], [3.4642, 3.4642, 0.0], [3.4641, 3.4641, 3.4642], [3.4641, 6.9419, -3.4505], [3.464, 6.9814, 0.0002], [3.4642, 6.9418, 3.4506], [6.9148, -3.4641, -3.4505], [6.9283, 0.0, -3.4641], [6.9148, -0.0135, 0.0], [6.9419, 3.4642, -3.4778], [6.9283, 3.4642, 0.0], [6.9418, 3.4642, 3.4776], [10.3924, 0.0001, 0.0001], [-3.4641, 5.1933, -5.1994], [-1.735, 5.1932, -6.9283], [-1.7351, 3.4641, -5.1992], [3.4642, -1.735, -8.6681], [-1.7276, 5.2008, -3.4628], [-1.735, 3.4641, -1.74], [3.4642, 1.7356, -8.6567], [-1.7358, 8.6642, -3.4641], [-1.7357, 6.9283, -1.7283], [0.0014, 1.7275, -8.6649], [1.7359, 1.7359, -10.3924], [1.7359, 0.0, -8.6566], [0.0013, 1.7275, -5.1916], [1.7243, 1.735, -6.9282], [1.7359, 0.0001, -5.2], [0.0, 1.7359, -1.7282], [1.7358, 1.7359, -3.4641], [1.7275, 0.0014, -1.7367], [6.9283, -5.1924, -5.2], [1.735, 1.7242, 0.0], [-5.2008, 6.9296, -5.1916], [0.0013, 5.2007, -5.1916], [1.7242, 5.1933, -6.9282], [1.7242, 3.4641, -5.1991], [0.0, 5.1924, -1.7283], [1.7358, 5.1924, -3.4641], [1.7357, 3.4641, -1.7284], [6.9283, -1.7358, -5.1999], [1.735, 5.2041, 0.0], [1.7357, 3.4642, 1.7285], [-0.0013, 8.6559, -1.7367], [1.7275, 8.6558, -3.4655], [1.7274, 6.9269, -1.7366], [6.9269, 1.7275, -5.1916], [1.735, 8.6633, -0.0001], [1.7274, 6.9269, 1.7367], [6.927, 5.2007, -5.1916], [-5.1933, 5.1933, -6.9283], [1.7351, 10.3924, 1.7289], [3.4642, -1.735, -5.1883], [5.1926, -1.7357, -6.9282], [5.1934, -3.4641, -5.1882], [3.4642, -1.735, -1.7291], [5.2008, -1.7275, -3.4654], [-1.7351, 3.4641, -8.6573], [3.4642, 1.7357, -5.1998], [5.2041, 1.735, -6.9283], [5.1924, 0.0, -5.2], [3.4642, 1.7242, -1.7292], [5.1925, 1.7359, -3.4641], [5.2009, 0.0014, -1.7367], [3.4641, 1.7242, 1.7292], [5.1932, 1.7243, 0.0], [-1.7275, 6.9296, -5.1917], [3.4641, 5.1926, -5.1997], [5.2041, 5.1933, -6.9282], [5.2041, 3.4642, -5.1991], [3.4641, 5.2041, -1.7292], [5.1925, 5.1924, -3.4641], [5.1926, 3.4642, -1.7285], [3.4641, 5.2041, 1.7292], [5.1932, 5.2041, 0.0], [5.1925, 3.4642, 1.7285], [10.3924, -1.7357, -1.7284], [5.1924, 5.1924, 3.4641], [-1.7243, 10.3924, -1.7291], [3.4641, 8.6633, -1.729], [-1.7274, 1.7274, -10.3937], [5.2009, 6.9269, -1.7366], [3.4641, 8.6633, 1.729], [-1.7352, 1.7352, -6.9282], [5.2008, 6.9269, 1.7366], [10.3924, 1.735, -1.7399], [-1.7275, 1.7274, -3.4628], [5.1924, 6.9283, 5.2], [6.9296, -1.7275, -1.7367], [8.6641, -1.7358, -3.4641], [1.7243, 3.4641, -8.6573], [6.9283, 1.7359, -1.7282], [8.6557, 1.7274, -3.4628], [8.6641, 0.0, -1.7282], [6.9283, 1.7359, 1.7283], [8.664, 1.7357, 0.0001], [1.7358, 6.9283, -5.1999], [6.9283, 5.1924, -1.7283], [1.7277, -1.7275, -10.3911], [8.6633, 3.4642, -1.74], [6.9282, 5.1924, 1.7283], [1.7357, -1.7357, -6.9282], [8.6632, 3.4642, 1.74], [6.9269, 5.2008, 5.1915], [1.7275, -1.7273, -3.4655], [1.735, 10.3925, -1.7291], [10.3924, 1.735, 1.74], [5.1925, -5.1925, -6.9282], [5.1924, 6.9283, -5.2]]}}, {"defect": "Ni on Si's site", "stoichiometric": {"effective formation energy, eV": {"r²SCAN": 0.99, "PBEsol": 1.18, "RPBE": 1.03}, "log10 of its share of the sites at 400 °C": {"r²SCAN": -7.0, "PBEsol": -8.4, "RPBE": -7.3}}, "0.2 at.% more Ni": {"effective formation energy, eV": {"r²SCAN": 0.0, "PBEsol": 0.0, "RPBE": 0.0}, "log10 of its share of the sites at 400 °C": {"r²SCAN": -2.7, "PBEsol": -2.7, "RPBE": -2.7}}, "0.2 at.% more Si": {"effective formation energy, eV": {"r²SCAN": 1.99, "PBEsol": 2.37, "RPBE": 2.06}, "log10 of its share of the sites at 400 °C": {"r²SCAN": -11.3, "PBEsol": -14.1, "RPBE": -11.9}}, "r²SCAN relaxation volume": 1.3, "in r²SCAN": {"parts": [{"part": "Ni on Si's site", "neighbours": {"Ni": "12 at 2.46"}, "Bader charge": 0.13, "Bader volume": 10.3, "moment": 1.03}]}, "structure": {"elements, in order": "Si31Ni97", "positions": [[-3.4641, 3.4642, -3.4902], [-3.4641, 6.9225, -3.4699], [0.0, 0.0, -10.3923], [-0.0058, 0.0059, -6.9282], [0.0, 0.0001, -3.4641], [0.0059, -0.0058, 0.0], [-0.026, 3.4642, -6.9282], [-0.0058, 3.4642, -3.4699], [0.0, 3.4642, 0.0], [0.0, 6.9283, -3.4641], [0.0059, 6.9341, 0.0], [0.0261, 10.3924, 0.0], [3.4642, -3.4641, -6.9282], [3.4642, -3.4641, -3.438], [3.4642, 0.0001, -6.9282], [3.4642, -0.0058, -3.4583], [3.4642, -0.026, 0.0], [3.4641, 3.4642, -6.9282], [3.4642, 3.4642, -3.4641], [3.4642, 3.4642, 0.0], [3.4642, 3.4642, 3.4642], [3.4642, 6.9341, -3.4583], [3.4642, 6.9544, 0.0], [3.4642, 6.9341, 3.4583], [6.9225, -3.4641, -3.4583], [6.9283, 0.0001, -3.4641], [6.9225, -0.0058, 0.0], [6.9341, 3.4642, -3.4699], [6.9283, 3.4642, 0.0], [6.9341, 3.4642, 3.47], [10.3924, 0.0, 0.0001], [-3.4641, 5.2066, -5.1855], [-1.7214, 5.2068, -6.9282], [-1.7214, 3.4642, -5.1856], [3.4642, -1.7338, -8.6636], [-1.7274, 5.201, -3.4592], [-1.734, 3.4642, -1.7355], [3.4642, 1.7338, -8.6586], [-1.7349, 8.6633, -3.4641], [-1.7349, 6.9283, -1.729], [0.0049, 1.7275, -8.6649], [1.735, 1.7352, -10.3924], [1.735, 0.0, -8.6574], [0.0049, 1.7273, -5.1915], [1.7288, 1.7339, -6.9282], [1.7352, 0.0, -5.1991], [0.0, 1.7352, -1.729], [1.735, 1.7351, -3.4641], [1.7273, 0.0049, -1.7368], [6.9283, -5.1933, -5.1992], [1.734, 1.7286, 0.0], [-5.2007, 6.9331, -5.1914], [0.0049, 5.201, -5.1914], [1.7286, 5.1945, -6.9282], [1.7286, 3.4642, -5.1981], [0.0001, 5.1932, -1.7291], [1.7351, 5.1932, -3.4641], [1.734, 3.4642, -1.7301], [6.9283, -1.7349, -5.199], [1.7339, 5.1997, 0.0], [1.7338, 3.4642, 1.7302], [-0.0048, 8.6558, -1.7366], [1.7274, 8.6558, -3.4689], [1.7274, 6.9235, -1.7368], [6.9234, 1.7274, -5.1915], [1.7216, 8.6496, 0.0], [1.7275, 6.9234, 1.7368], [6.9234, 5.201, -5.1914], [-5.2068, 5.2069, -6.9282], [1.7213, 10.3924, 1.7426], [3.4642, -1.734, -5.1928], [5.1945, -1.7339, -6.9282], [5.1945, -3.4641, -5.1927], [3.4642, -1.7214, -1.7426], [5.2008, -1.7273, -3.4689], [-1.7215, 3.4642, -8.671], [3.4642, 1.734, -5.1979], [5.1995, 1.7341, -6.9282], [5.1931, 0.0, -5.1992], [3.4642, 1.7286, -1.7302], [5.1933, 1.735, -3.4641], [5.201, 0.0049, -1.7366], [3.4642, 1.7288, 1.7303], [5.1943, 1.7288, 0.0], [-1.7274, 6.9331, -5.1916], [3.4641, 5.1944, -5.198], [5.1997, 5.1943, -6.9282], [5.1997, 3.4642, -5.1979], [3.4642, 5.1997, -1.7301], [5.1932, 5.1933, -3.4641], [5.1943, 3.4642, -1.7303], [3.4642, 5.1996, 1.7301], [5.1944, 5.1996, 0.0], [5.1945, 3.4642, 1.7304], [10.3924, -1.7337, -1.7301], [5.1931, 5.1934, 3.4642], [-1.7287, 10.3924, -1.7303], [3.4641, 8.6498, -1.7427], [-1.7273, 1.7274, -10.3972], [5.201, 6.9234, -1.7366], [3.4642, 8.6498, 1.7427], [-1.7214, 1.7216, -6.9282], [5.2008, 6.9234, 1.7367], [10.3924, 1.7339, -1.7355], [-1.7273, 1.7274, -3.4593], [5.1933, 6.9283, 5.1993], [6.9332, -1.7274, -1.7368], [8.6634, -1.7351, -3.4641], [1.7288, 3.4642, -8.6584], [6.9283, 1.7352, -1.729], [8.6556, 1.7275, -3.4592], [8.6632, 0.0001, -1.7291], [6.9283, 1.735, 1.7291], [8.6622, 1.7338, 0.0], [1.7351, 6.9283, -5.199], [6.9283, 5.1932, -1.7291], [1.7275, -1.7275, -10.3875], [8.6623, 3.4642, -1.7354], [6.9283, 5.1933, 1.7292], [1.7338, -1.7337, -6.9282], [8.6621, 3.4642, 1.7354], [6.9234, 5.2009, 5.1915], [1.7275, -1.7274, -3.469], [1.7215, 10.3924, -1.7424], [10.3924, 1.734, 1.7356], [5.1944, -5.1943, -6.9282], [5.1932, 6.9283, -5.1992], [-3.4641, 3.4642, -6.9282]]}}, {"defect": "Si on Ni's site", "stoichiometric": {"effective formation energy, eV": {"r²SCAN": 0.99, "PBEsol": 1.18, "RPBE": 1.03}, "log10 of its share of the sites at 400 °C": {"r²SCAN": -7.0, "PBEsol": -8.4, "RPBE": -7.3}}, "0.2 at.% more Ni": {"effective formation energy, eV": {"r²SCAN": 1.99, "PBEsol": 2.37, "RPBE": 2.06}, "log10 of its share of the sites at 400 °C": {"r²SCAN": -11.3, "PBEsol": -14.1, "RPBE": -11.9}}, "0.2 at.% more Si": {"effective formation energy, eV": {"r²SCAN": 0.0, "PBEsol": 0.0, "RPBE": 0.0}, "log10 of its share of the sites at 400 °C": {"r²SCAN": -2.7, "PBEsol": -2.7, "RPBE": -2.7}}, "r²SCAN relaxation volume": 1.7, "in r²SCAN": {"parts": [{"part": "Si on Ni's site", "neighbours": {"Ni": "8 at 2.37", "Si": "4 at 2.61"}, "Bader charge": 0.45, "Bader volume": 10.2}]}, "structure": {"elements, in order": "Si33Ni95", "positions": [[-3.4641, 3.3518, -7.0406], [-3.4641, 3.3518, -3.3518], [-3.4641, 7.0406, -3.3518], [0.0149, -0.0023, -10.3948], [0.0, -0.0042, -6.9241], [0.0, -0.0042, -3.4683], [0.0149, -0.0024, 0.0024], [-0.0149, 3.4665, -6.9259], [-0.0149, 3.4665, -3.4665], [0.0, 3.4684, 0.0042], [-0.0149, 6.9259, -3.4665], [0.0, 6.9241, 0.0042], [0.015, 10.3948, 0.0024], [3.4642, -3.4723, -6.9109], [3.4641, -3.4723, -3.4815], [3.4642, 0.0082, -6.9109], [3.4641, 0.0082, -3.4815], [3.4641, 0.1124, -0.1124], [3.4642, 3.4804, -6.912], [3.4642, 3.4804, -3.4804], [3.4642, 3.4815, -0.0082], [3.4642, 3.4815, 3.4723], [3.4641, 6.912, -3.4804], [3.4641, 6.9109, -0.0082], [3.4641, 6.9109, 3.4723], [6.9283, -3.4599, -3.4683], [6.9283, -0.0042, -3.4683], [6.9134, -0.0024, 0.0024], [6.9432, 3.4665, -3.4665], [6.9283, 3.4684, 0.0042], [6.9283, 3.4684, 3.4599], [10.3924, -0.0162, 0.0163], [-3.464, 5.1962, -5.1965], [-1.8404, 5.1963, -6.9204], [-1.8407, 3.4721, -5.1962], [3.4642, -1.732, -8.6057], [-1.8409, 5.1962, -3.4722], [-1.7314, 3.4613, -1.7258], [3.4642, 1.7659, -8.6265], [-1.7313, 8.6667, -3.4612], [-1.7314, 6.9312, -1.7258], [0.0, 1.7321, -8.6603], [1.7314, 1.7384, -10.3895], [1.7314, 0.0029, -8.654], [-0.0187, 1.756, -5.1962], [1.7206, 1.7384, -6.9212], [1.7285, 0.0086, -5.1962], [0.0, 1.7321, -1.732], [1.7206, 1.7383, -3.4712], [1.7314, 0.0029, -1.7384], [6.9469, -5.2201, -5.1962], [1.7314, 1.7384, -0.0029], [-5.0874, 6.9203, -5.1962], [-0.0542, 5.1962, -5.1961], [1.7138, 5.1962, -6.9198], [1.7138, 3.4726, -5.1962], [-0.0187, 5.1962, -1.7561], [1.7139, 5.1962, -3.4726], [1.7206, 3.4712, -1.7383], [6.9283, -1.732, -5.1961], [1.7284, 5.1962, -0.0086], [1.7198, 3.4734, 1.7321], [0.0, 8.6603, -1.732], [1.7206, 8.6541, -3.4712], [1.7206, 6.9212, -1.7383], [6.947, 1.756, -5.1962], [1.7315, 8.6541, -0.0029], [1.7198, 6.9191, 1.732], [6.9825, 5.1962, -5.196], [-5.0879, 5.1962, -6.9204], [1.8407, 10.4004, 1.7321], [3.4642, -1.732, -5.1963], [5.2086, -1.732, -6.9191], [5.1998, -3.4727, -5.1962], [3.4642, -1.732, -1.7865], [5.2084, -1.7321, -3.4733], [-1.7314, 3.4613, -8.6666], [3.4641, 1.7458, -5.1962], [5.2077, 1.7383, -6.9212], [5.1998, 0.0086, -5.1962], [3.4641, 1.7659, -1.7659], [5.2077, 1.7384, -3.4712], [5.1969, 0.0029, -1.7384], [3.4642, 1.7867, 1.7321], [5.1969, 1.7383, -0.0029], [-1.8407, 6.9204, -5.1962], [3.4642, 5.1962, -5.1962], [5.2146, 5.1962, -6.9198], [5.2145, 3.4726, -5.1962], [3.4642, 5.1962, -1.7457], [5.2144, 5.1962, -3.4725], [5.2077, 3.4712, -1.7383], [3.4642, 5.1962, 1.732], [5.1999, 5.1962, -0.0086], [5.2086, 3.4734, 1.732], [10.3924, -1.7321, -1.7183], [5.1997, 5.1962, 3.4727], [-1.7206, 10.3995, -1.7258], [3.4641, 8.6266, -1.7658], [-1.7206, 1.7259, -10.3994], [5.2077, 6.9212, -1.7383], [3.4641, 8.6058, 1.7321], [-1.7315, 1.7258, -6.9312], [5.2085, 6.9191, 1.7321], [10.3924, 1.6983, -1.6983], [-1.7314, 1.7258, -3.4612], [5.2077, 6.9212, 5.2024], [6.9097, -1.732, -1.7083], [8.6569, -1.732, -3.4556], [1.7206, 3.4712, -8.6541], [6.9283, 1.7321, -1.732], [8.6597, 1.7257, -3.4612], [8.6489, -0.0071, -1.7258], [6.9096, 1.7081, 1.732], [8.6489, 1.7258, 0.0071], [1.7139, 6.9198, -5.1962], [6.947, 5.1962, -1.7561], [1.841, -1.732, -10.4004], [8.6597, 3.4613, -1.7258], [6.9283, 5.1963, 1.7321], [1.7198, -1.732, -6.9191], [8.6568, 3.4556, 1.7321], [6.9469, 5.1962, 5.22], [1.7199, -1.732, -3.4734], [1.7314, 10.3895, -1.7384], [10.3924, 1.7184, 1.7321], [5.2076, -5.2025, -6.9212], [5.2145, 6.9198, -5.1961]]}}, {"defect": "Ni interstitial", "stoichiometric": {"effective formation energy, eV": {"r²SCAN": 3.6, "PBEsol": 3.58, "RPBE": 3.06}, "log10 of its share of the sites at 400 °C": {"r²SCAN": -23.6, "PBEsol": -23.4, "RPBE": -19.5}}, "0.2 at.% more Ni": {"effective formation energy, eV": {"r²SCAN": 3.35, "PBEsol": 3.28, "RPBE": 2.8}, "log10 of its share of the sites at 400 °C": {"r²SCAN": -22.5, "PBEsol": -22.0, "RPBE": -18.4}}, "0.2 at.% more Si": {"effective formation energy, eV": {"r²SCAN": 3.85, "PBEsol": 3.88, "RPBE": 3.32}, "log10 of its share of the sites at 400 °C": {"r²SCAN": -24.7, "PBEsol": -24.9, "RPBE": -20.7}}, "r²SCAN relaxation volume": 18.9, "in r²SCAN": {"parts": [{"part": "Ni interstitial", "neighbours": {"Ni": "1 at 2.04, 2 at 2.19, 1 at 2.42, 4 at 2.57", "Si": "2 at 2.14"}, "Bader charge": -0.74, "Bader volume": 11.1, "moment": 0.21}], "dumbbell": "Ni and Ni share Ni's site, 2.04 Å apart along about ⟨100⟩.", "other atoms far off any site, with that distance": [["Ni", 1.02]]}, "structure": {"elements, in order": "Si32Ni97", "positions": [[-3.477, 3.4641, -6.9065], [-3.4771, 3.4642, -3.4859], [-3.4656, 6.9014, -3.4329], [0.0016, -0.0267, -10.3613], [0.0169, -0.0011, -6.9283], [0.0169, -0.0011, -3.464], [0.0016, -0.0268, -0.0312], [0.0013, 3.4641, -6.923], [0.0012, 3.4641, -3.4695], [-0.1177, 3.4642, -0.2398], [0.0169, 6.9295, -3.4641], [0.0016, 6.9552, -0.0312], [0.0131, 10.3924, 0.0218], [3.4641, -3.4641, -6.9195], [3.4641, -3.4641, -3.4729], [3.4473, -0.0011, -6.9283], [3.4473, -0.0012, -3.4641], [3.4626, -0.0268, -0.0312], [3.463, 3.4642, -6.9229], [3.463, 3.4642, -3.4695], [3.582, 3.4642, -0.2398], [3.5819, 3.4642, 3.7039], [3.4473, 6.9295, -3.4641], [3.4627, 6.9552, -0.0312], [3.4626, 6.9552, 3.4953], [6.8107, -3.4641, -3.2247], [6.9298, 0.0269, -3.433], [6.9452, 0.0012, -0.0001], [6.9413, 3.4642, -3.486], [6.9284, 3.4642, 0.0087], [6.9284, 3.4642, 3.4554], [10.3756, 0.0013, 0.0], [-3.4461, 5.2155, -5.1962], [-1.726, 5.1889, -6.9273], [-1.7452, 3.4642, -5.1962], [3.4513, -1.726, -8.6689], [-1.726, 5.189, -3.4652], [-1.7879, 3.4642, -1.7641], [3.4672, 1.7163, -8.6513], [-1.7016, 8.6435, -3.4559], [-1.7321, 6.9283, -1.7321], [-0.0029, 1.7163, -8.6515], [1.7323, 1.7938, -10.4564], [1.7321, 0.0127, -8.6935], [0.0275, 1.779, -5.1961], [1.732, 1.7199, -6.9315], [1.7321, 0.0035, -5.1962], [-0.003, 1.7163, -1.741], [1.7321, 1.7198, -3.4609], [1.7321, 0.0127, -1.6987], [6.816, -5.4931, -5.1962], [1.7322, 1.794, 0.0639], [-5.1961, 6.8862, -5.1963], [0.0275, 5.1493, -5.1963], [1.7321, 5.2084, -6.9315], [1.7321, 3.4642, -5.1962], [-0.003, 5.2121, -1.741], [1.7321, 5.2085, -3.461], [1.7321, 3.4642, -1.7596], [6.8158, -1.4349, -5.1963], [1.7322, 5.1345, 0.0638], [0.7145, 3.4643, 1.7318], [0.0129, 8.6543, -1.7236], [1.7321, 8.6486, -3.4591], [1.7322, 6.9157, -1.6989], [6.9103, 1.7129, -5.1962], [1.7321, 8.6805, 0.0049], [1.732, 6.9704, 1.732], [6.9104, 5.2154, -5.1963], [-5.1961, 5.1761, -6.9234], [1.7322, 10.3924, 1.732], [3.4509, -1.7567, -5.1962], [5.1657, -1.715, -6.9365], [5.2265, -3.464, -5.1963], [3.4514, -1.726, -1.7236], [5.1658, -1.7151, -3.4559], [-1.7877, 3.4641, -8.6284], [3.4367, 1.779, -5.1962], [5.1902, 1.7394, -6.9272], [5.0645, 0.0621, -5.1961], [3.4672, 1.7163, -1.741], [5.1902, 1.7394, -3.4652], [5.1963, 0.0, -1.7321], [3.5766, 1.4348, 1.732], [5.2267, 1.7152, -0.0082], [-1.6003, 6.8663, -5.1962], [3.4367, 5.1494, -5.1962], [5.1902, 5.1889, -6.9272], [5.2094, 3.4642, -5.1962], [3.4672, 5.2121, -1.7411], [5.1903, 5.189, -3.4652], [5.2521, 3.4642, -1.7641], [3.5765, 5.4934, 1.7321], [5.2267, 5.2131, -0.0082], [5.166, 3.4641, 1.7321], [10.3954, -1.7162, -1.7231], [5.2267, 5.2131, 3.4723], [-1.6762, 10.3924, -1.7], [3.4514, 8.6544, -1.7236], [-1.7624, 1.7152, -10.3843], [5.1962, 6.9283, -1.7321], [3.4822, 8.6411, 1.732], [-1.7259, 1.7394, -6.9273], [5.3279, 6.9903, 1.732], [10.3795, 1.726, -1.7405], [-1.726, 1.7394, -3.4652], [5.1962, 6.9283, 5.1962], [6.9253, -1.7163, -1.7232], [8.6603, -1.7936, -3.5281], [1.7321, 3.4642, -8.6329], [6.9412, 1.7261, -1.7406], [8.6604, 1.7522, -3.4691], [8.6603, -0.0126, -1.7653], [6.9416, 1.7569, 1.7321], [8.6603, 1.7203, -0.0051], [1.7321, 6.9248, -5.1962], [6.9412, 5.2023, -1.7406], [1.7321, -1.7521, -10.3974], [8.6604, 3.4642, -1.7152], [6.9416, 5.1715, 1.732], [1.7321, -1.7203, -6.9333], [8.6604, 3.4642, 1.7321], [6.9412, 5.2022, 5.2047], [1.7321, -1.7202, -3.459], [1.7321, 10.3924, -1.7491], [10.3791, 1.7568, 1.732], [5.1658, -5.2131, -6.9365], [5.0647, 6.8663, -5.1963], [2.7501, 3.4641, 1.7321]]}}, {"defect": "Si on Ni's site and Ni interstitial, which the Si interstitial can turn into", "stoichiometric": {"effective formation energy, eV": {"r²SCAN": 4.12, "PBEsol": 4.24, "RPBE": 3.58}, "log10 of its share of the sites at 400 °C": {"r²SCAN": -26.8, "PBEsol": -27.7, "RPBE": -22.8}}, "0.2 at.% more Ni": {"effective formation energy, eV": {"r²SCAN": 4.87, "PBEsol": 5.13, "RPBE": 4.36}, "log10 of its share of the sites at 400 °C": {"r²SCAN": -30.0, "PBEsol": -32.0, "RPBE": -26.2}}, "0.2 at.% more Si": {"effective formation energy, eV": {"r²SCAN": 3.38, "PBEsol": 3.36, "RPBE": 2.81}, "log10 of its share of the sites at 400 °C": {"r²SCAN": -23.6, "PBEsol": -23.4, "RPBE": -19.3}}, "r²SCAN relaxation volume": 20.1, "in r²SCAN": {"parts": [{"part": "Si on Ni's site", "neighbours": {"Ni": "1 at 2.09, 1 at 2.22, 3 at 2.32, 1 at 2.47, 2 at 2.49", "Si": "2 at 2.50"}, "Bader charge": 0.79, "Bader volume": 9.1}, {"part": "Ni interstitial", "neighbours": {"Ni": "1 at 2.06, 1 at 2.20, 1 at 2.41, 2 at 2.54, 2 at 2.59", "Si": "1 at 2.09, 2 at 2.16"}, "Bader charge": -1.07, "Bader volume": 11.7}], "dumbbell": "Ni and Ni share Ni's site, 2.06 Å apart along about ⟨100⟩.", "the parts' distances from each other, from an antisite's lattice site": [1.85], "other atoms far off any site, with that distance": [["Ni", 1.02]]}, "structure": {"elements, in order": "Si33Ni96", "positions": [[-3.3741, 3.395, -7.2111], [-3.3741, 3.3952, -3.1814], [-3.4626, 7.041, -3.3356], [0.0082, 0.0309, -10.3396], [0.0156, -0.0036, -6.9212], [0.0156, -0.0036, -3.4712], [0.0082, 0.0308, -0.0528], [-0.0034, 3.4647, -6.9177], [-0.0035, 3.4646, -3.4746], [0.0117, 3.4608, 0.0248], [0.0058, 6.9286, -3.4641], [0.004, 6.9003, -0.0229], [-0.115, 10.3837, -0.2357], [3.4649, -3.4734, -6.9164], [3.4649, -3.4733, -3.4759], [3.4483, 0.0, -6.9171], [3.4483, -0.0001, -3.4752], [3.4658, 0.1128, -0.1286], [3.4641, 3.4791, -6.9078], [3.4642, 3.4791, -3.4846], [3.4497, 3.4828, 0.0124], [3.4497, 3.4828, 3.4517], [3.447, 6.9157, -3.4735], [3.4595, 6.8953, -0.0312], [3.4594, 6.8953, 3.4954], [6.9399, -3.4675, -3.489], [6.9323, -0.0278, -3.4414], [6.9341, 0.0002, 0.0001], [6.8133, 3.4554, -3.2285], [6.9294, 3.4659, 0.0102], [6.9293, 3.4659, 3.4538], [10.3752, -0.0125, 0.0093], [-3.2916, 5.3875, -5.1964], [-1.7647, 5.2258, -6.9348], [-1.7501, 3.4573, -5.1962], [3.4678, -1.7265, -8.6295], [-1.7653, 5.2258, -3.4576], [-1.6757, 3.4628, -1.7085], [3.4506, 1.7556, -8.6375], [-1.7262, 8.6697, -3.462], [-1.7303, 6.929, -1.7168], [0.0139, 1.7296, -8.6629], [1.7342, 1.7476, -10.3962], [1.7309, -0.012, -8.6792], [0.0107, 1.7451, -5.1963], [1.7272, 1.7257, -6.9262], [1.7462, -0.0038, -5.1962], [0.0139, 1.7296, -1.7293], [1.727, 1.7257, -3.4661], [1.7308, -0.012, -1.7131], [6.938, -5.2922, -5.1962], [1.7343, 1.7475, 0.0038], [-5.0033, 6.9386, -5.1961], [-0.0152, 5.2111, -5.196], [1.7177, 5.2093, -6.93], [1.7047, 3.4723, -5.1962], [0.0021, 5.2029, -1.7341], [1.7179, 5.2093, -3.4623], [1.7247, 3.4694, -1.7497], [6.9098, -1.7039, -5.196], [1.7309, 5.1761, 0.0008], [1.6991, 3.4665, 1.732], [-0.0057, 8.6425, -1.7389], [1.7195, 8.6426, -3.4655], [1.7234, 6.9374, -1.6991], [6.8229, 1.4456, -5.1963], [1.735, 8.7281, 0.0649], [1.7353, 6.8847, 1.732], [6.8788, 5.5661, -5.196], [-5.1234, 5.1402, -6.8611], [0.7091, 10.4238, 1.732], [3.4402, -1.799, -5.1963], [5.1952, -1.7481, -6.9214], [5.2362, -3.4808, -5.1962], [3.4678, -1.7264, -1.7624], [5.1949, -1.7482, -3.4709], [-1.6756, 3.4628, -8.6838], [3.4486, 1.7725, -5.1961], [5.1686, 1.7196, -6.9289], [5.0604, -0.0593, -5.1962], [3.4507, 1.7556, -1.7551], [5.1688, 1.7197, -3.4635], [5.198, 0.0007, -1.7474], [3.4866, 1.8034, 1.732], [5.202, 1.7415, -0.0021], [-1.7413, 6.9765, -5.1963], [3.4468, 5.1606, -5.1963], [5.1877, 5.2146, -6.9254], [5.234, 3.4701, -5.1963], [3.4526, 5.2054, -1.736], [5.1875, 5.2145, -3.467], [5.1477, 3.4703, -1.702], [3.4803, 5.2016, 1.7319], [5.2024, 5.1916, -0.0038], [5.2139, 3.4759, 1.7321], [10.3807, -1.7228, -1.7279], [5.202, 5.1916, 3.4679], [-1.7806, 10.3986, -1.7622], [3.4674, 8.6179, -1.7678], [-1.7247, 1.7362, -10.397], [5.2049, 6.9237, -1.7343], [3.5735, 8.3628, 1.7322], [-1.7067, 1.7105, -6.9356], [5.3192, 6.8619, 1.7321], [10.3957, 1.6897, -1.6964], [-1.7066, 1.7105, -3.4568], [5.2048, 6.9237, 5.1984], [6.9304, -1.7253, -1.7304], [8.6594, -1.7521, -3.465], [1.7247, 3.4695, -8.6427], [6.9226, 1.7143, -1.7252], [8.6632, 1.7997, -3.529], [8.6516, 0.0092, -1.765], [6.9304, 1.7277, 1.7321], [8.6478, 1.7143, 0.0015], [1.7382, 6.9294, -5.1962], [6.9379, 5.209, -1.7328], [1.8056, -1.7882, -10.4595], [8.6552, 3.4595, -1.6997], [6.9594, 5.1616, 1.7322], [1.7308, -1.7263, -6.9256], [8.6387, 3.45, 1.7321], [6.9378, 5.2089, 5.1966], [1.7311, -1.7263, -3.4667], [1.727, 10.3877, -1.7645], [10.3654, 1.7879, 1.7321], [5.2035, -5.1921, -6.9236], [5.0505, 6.9838, -5.1962], [-4.1599, 3.4853, -5.1963]]}}, {"defect": "Si interstitial", "stoichiometric": {"effective formation energy, eV": {"r²SCAN": 4.31, "PBEsol": 4.44, "RPBE": 3.71}, "log10 of its share of the sites at 400 °C": {"r²SCAN": -28.2, "PBEsol": -29.1, "RPBE": -23.7}}, "0.2 at.% more Ni": {"effective formation energy, eV": {"r²SCAN": 5.05, "PBEsol": 5.33, "RPBE": 4.49}, "log10 of its share of the sites at 400 °C": {"r²SCAN": -31.4, "PBEsol": -33.4, "RPBE": -27.1}}, "0.2 at.% more Si": {"effective formation energy, eV": {"r²SCAN": 3.56, "PBEsol": 3.55, "RPBE": 2.94}, "log10 of its share of the sites at 400 °C": {"r²SCAN": -24.9, "PBEsol": -24.9, "RPBE": -20.3}}, "r²SCAN relaxation volume": 20.5, "in r²SCAN": {"parts": [{"part": "Si interstitial", "neighbours": {"Ni": "1 at 2.01, 2 at 2.16, 1 at 2.38, 4 at 2.46", "Si": "2 at 2.31"}, "Bader charge": 0.77, "Bader volume": 8.8}], "dumbbell": "Si and Ni share Ni's site, 2.01 Å apart along about ⟨100⟩.", "other atoms far off any site, with that distance": [["Ni", 1.07]]}}], "doubts": ["Some of these results are doubtful; see the notes after them."], "notes_on_the_results": {"doubts": ["The search found other magnetic states, lower by up to 0.41 eV in r²SCAN, 0.07 eV in PBEsol and 0.11 eV in RPBE. Their energies are used, but their structures weren't relaxed again. r²SCAN tends to overstate metals' magnetism."]}, "run_times": ["r²SCAN relaxation of the crystal, and its stresses in each functional, in our DFT code (4 atoms): 40 s on 16 vCPUs (AMD EPYC).", "r²SCAN relaxation in our DFT code (128 atoms): 12 s on 16 vCPUs (AMD EPYC).", "r²SCAN single point, with a search for lower electronic states, in our DFT code (128 atoms): 2,692 s on 16 vCPUs (AMD EPYC).", "PBEsol single point, with a search for lower electronic states, in our DFT code, 6 runs (127 to 129 atoms): 15 to 30 s each on one H200.", "RPBE single point, with a search for lower electronic states, in our DFT code, 8 runs (127 to 129 atoms): 16 to 29 s each on one H200.", "r²SCAN vibrations in our DFT code, 8 runs (127 to 129 atoms): 13 to 665 s each on one H200.", "search for forms on a learned potential, 6 runs (127 to 129 atoms): 49 to 147 s each on 16 vCPUs (AMD EPYC, Intel Xeon).", "r²SCAN single points on proposed structures in our DFT code, 6 runs (127 to 129 atoms): 7 to 21 s each on one H200.", "r²SCAN relaxation in our DFT code, 8 runs (127 to 129 atoms): 9 to 12 s each on one H200.", "r²SCAN single point, with a search for lower electronic states, in our DFT code, 7 runs (127 to 129 atoms): 46 to 72 s each on one H200.", "PBEsol single point, with a search for lower electronic states, in our DFT code, 2 runs (127 to 129 atoms): 16 to 19 s each on one H100."]}